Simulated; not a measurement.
{"subject": "Diffusion of Al along the Σ5 (310)[001] symmetric tilt boundary of Cu (fcc)", "series": ["Solutes and the host's own atoms diffusing along the Σ5 (310)[001] symmetric tilt boundary of Cu (fcc), in which the moving element changes", "Diffusion of Al along grain boundaries of Cu (fcc), in which the boundary changes", "Diffusion of Al along the Σ5 (310)[001] symmetric tilt boundary of metals, in which the host changes"], "method": "Plane-wave PAW r²SCAN, at a cutoff of 450 eV, with no spin–orbit coupling, zero-point energy, tunnelling or entropy. The periodic cell has 160 sites and one defect, 9.1 Å from its images. Its size is fixed, as are the atoms at its second boundary, 11.6 Å away. The perfect crystal's cell has 108 sites, and meshes that are about as dense. A learned potential proposed the defect's forms and the hops between them, some of several atoms at once, within about 4.5 Å of the boundary. An optimiser of ours then relaxed on r²SCAN's forces the forms that might be lowest, and the forms and saddles of the lowest routes, aiming at 0.03 eV/Å, on 4 k-points and with a Gaussian smearing of 0.25 eV. Those runs had no spin. It passed by those of the host's hops that the potential, corrected by the case's DFT results, put about 0.3 eV or more under their route's top. Hops in which atoms pass from site to site in a ring round the cell were left out. Each relaxed hop was traced from end to end, in steps that move no atom by more than about 1 Å, so a short one may have no points but its ends and its top. No frequencies were calculated. Each energy is a single point on 32 k-points, with a search for lower electronic states, extrapolated from a smearing of 0.15 eV. There the program solves a few k-points and interpolates to the rest, and the search's trials take a coarser mesh. The other methods are such single points on r²SCAN's deciding structures, on 32 k-points, scaled to their own volume of Cu: PBEsol (360 eV, lengths × 0.9964) and RPBE (360 eV, lengths × 1.0269). Lengths, charges and moments are r²SCAN's. A route is a chain of hops that carries Al on without end, at least partly along the named direction, and its migration barrier is its highest point over that defect's lowest form. A guest and its vacancy or extra atom travel together, within about half the cell's width, so routes on which they part are left out. Each activation energy counts from the lowest state in its own cell, so where the boundary binds the mover it can have a higher one than the crystal and still carry more. An activation energy adds the cost of forming that defect from the lowest state of Al in the same cell, with the host's atoms taken from or given to the perfect crystal.", "known_errors": "In random cases without a gap, a second search, twice as hard and on another potential, changed the easiest direction's value by 0.03 eV on average (2% of the mean value), and by over 0.1 eV in 4 of 32, and the other direction's by 0.02 eV on average (1% of the mean value), and by over 0.1 eV in 3 of 32. In tests, mostly of metals' grain boundaries, a new search in a cell of about twice the area changed the easiest direction's value by 0.15 eV on average (8% of the mean value), and by over 0.1 eV in 7 of 12, and the other direction's by 0.13 eV on average (6% of the mean value), and by over 0.1 eV in 3 of 11. One ordered boundary or interface at 0 K isn't a real one, which is more disordered and has many routes.", "lab_check": "This sort missed its lab check, of activation energies in metals. Differences between guests in one metal were off by 0.41 eV, or 148% of their measured size. Differences between metals' self-diffusion were off by 0.50 eV, or 54% of their measured size. Most guests' measurements are of the triple product, which includes segregation, and were compared with the route's top over the guest in the perfect crystal. The median of three of our higher-energy boundaries stood for a polycrystal. Each was taken in its easiest direction, though a real polycrystal needs the harder ones too.", "clean_boundary": {"method": "r²SCAN", "crystal": "fcc", "sigma": 5, "disorientation_deg": 36.87, "energy_J_m2": 0.972, "excess_volume_A": 0.33, "work_of_separation_J_m2": 2.82, "roomiest_hole_radius_A": 2.03, "roomiest_hole_radius_in_the_bulk_A": 1.79, "repeat_in_coincidence_cells": 1, "found_by": "A search of 1,189 trials on interatomic potentials, ranked by the learned PET-MAD, varied the grains' slide, the boundary's number of atoms and its repeat, at the crystal's composition. r²SCAN relaxed the lowest candidates, and this is the lowest of those that ended soundly, or the simplest that ties with it."}, "doubts": ["Some of these results are doubtful; see the notes after them."], "in_the_perfect_crystal": [{"defect": "Al on a site", "searched": {"PET-MAD": {"starts": 5, "forms": 1}, "r²SCAN": {"forms": 1}}, "forms": [{"form": "A", "Al": {"neighbours_A": {"Cu": [2.54, 2.54, 2.54, 2.54, 2.54, 2.54, 2.54, 2.55, 2.55, 2.55, 2.55, 2.55]}, "next_atom_beyond_those_A": 3.58, "Voronoi_volume_A3": 11.7, "from_the_nearest_Cu_site_A": 0.0, "Bader_charge_e": 1.75}, "over_the_lowest_form_eV": {"r²SCAN": 0.0}}], "lowest_form_over_the_lowest_state_of_Al_here_eV": {"r²SCAN": 0.0, "PBEsol": 0.0, "RPBE": 0.0}}, {"defect": "Al in place of Cu, with one Cu vacancy", "searched": {"PET-MAD": {"starts": 20, "forms": 8, "paths": 22}, "r²SCAN": {"forms": 8, "paths": 2, "further_tops_looked_at": 5}}, "forms": [{"form": "A", "Al": {"neighbours_A": {"Cu": [2.51, 2.51, 2.51, 2.51, 2.53, 2.53, 2.57, 2.57, 2.57, 2.57, 2.6]}, "next_atom_beyond_those_A": 3.49, "Voronoi_volume_A3": 12.6, "from_the_nearest_Cu_site_A": 0.07, "Bader_charge_e": 1.7}, "emptiest_Cu_site_before_it_was_emptied": {"neighbours_A": {"Cu": [2.53, 2.53, 2.53, 2.53, 2.53, 2.53, 2.53, 2.53, 2.53, 2.53, 2.53, 2.53]}, "next_atom_beyond_those_A": 3.58, "Voronoi_volume_A3": 11.4}, "nearest_atom_to_that_site_now_A": 2.46, "Al_to_that_A": 2.46, "over_the_lowest_form_eV": {"r²SCAN": 0.0}}, {"form": "B", "Al": {"neighbours_A": {"Cu": [2.54, 2.54, 2.54, 2.54, 2.54, 2.54, 2.54, 2.54, 2.55, 2.55, 2.55, 2.55]}, "next_atom_beyond_those_A": 3.58, "Voronoi_volume_A3": 11.6, "from_the_nearest_Cu_site_A": 0.02, "Bader_charge_e": 1.76}, "emptiest_Cu_site_before_it_was_emptied": {"neighbours_A": {"Cu": [2.53, 2.53, 2.53, 2.53, 2.53, 2.53, 2.53, 2.53, 2.53, 2.53, 2.53, 2.53]}, "next_atom_beyond_those_A": 3.58, "Voronoi_volume_A3": 11.4}, "nearest_atom_to_that_site_now_A": 2.49, "Al_to_that_A": 3.56, "over_the_lowest_form_eV": {"r²SCAN": 0.02}}], "lowest_form_over_the_lowest_state_of_Al_here_eV": {"r²SCAN": 1.13, "PBEsol": 1.2, "RPBE": 0.98}, "main_hops": [{"hop": 1, "between_forms": ["A", "A"], "atoms_that_move_A": [["Al", 2.38]], "Al_at_the_top": {"neighbours_A": {"Cu": [2.35, 2.35, 2.35, 2.35, 2.73, 2.73, 2.73, 2.73]}, "next_atom_beyond_those_A": 3.31, "Voronoi_volume_A3": 14.5, "Bader_charge_e": 1.72}, "top_over_its_two_ends_eV": {"r²SCAN": [0.68, 0.68]}, "top_over_the_lowest_form_eV": {"r²SCAN": 0.68}}, {"hop": 2, "between_forms": ["A", "B"], "atoms_that_move_A": [["Cu", 2.46]], "Cu_at_the_top": {"neighbours_A": {"Cu": [2.33, 2.34, 2.35, 2.35, 2.7, 2.72, 2.74], "Al": [2.7]}, "next_atom_beyond_those_A": 3.3, "Voronoi_volume_A3": 14.4, "Bader_charge_e": 0.02}, "top_over_its_two_ends_eV": {"r²SCAN": [0.76, 0.74]}, "top_over_the_lowest_form_eV": {"r²SCAN": 0.76}}], "lowest_route_in_any_direction": {"hops_in_a_repeat": 7, "repeat_A": 2.53, "highest_hop": 2, "migration_barrier_eV": {"r²SCAN": 0.76, "PBEsol": 0.78, "RPBE": 0.65}}}, {"defect": "Al as an interstitial, or on a site beside an interstitial Cu atom", "not_calculated": "The learned potential put this defect's forms, and any routes that it found, over 1 eV above another's."}], "at_the_boundary": [{"defect": "Al on a site", "searched": {"PET-MAD": {"starts": 25, "forms": 9}, "r²SCAN": {"forms": 2}}, "forms": [{"form": "A", "Al": {"height_A": 0.0, "neighbours_A": {"Cu": [2.59, 2.59, 2.66, 2.66, 2.66, 2.66, 2.82, 2.82, 2.84, 2.84, 2.84, 2.84, 2.9, 2.9]}, "next_atom_beyond_those_A": 3.57, "Voronoi_volume_A3": 14.4, "from_the_nearest_Cu_site_A": 0.01, "Bader_charge_e": 1.41}, "over_the_lowest_form_eV": {"r²SCAN": 0.0}}], "lowest_form_over_the_lowest_state_of_Al_here_eV": {"r²SCAN": 0.0, "PBEsol": 0.0, "RPBE": 0.0}}, {"defect": "Al in place of Cu, with one Cu vacancy", "searched": {"PET-MAD": {"starts": 202, "forms": 173, "paths": 313}, "r²SCAN": {"forms": 27, "paths": 21, "further_tops_looked_at": 14}}, "forms": [{"form": "A", "Al": {"height_A": 0.02, "neighbours_A": {"Cu": [2.55, 2.6, 2.6, 2.65, 2.65, 2.77, 2.77, 2.78, 2.8, 2.8, 2.83, 2.83, 2.84]}, "next_atom_beyond_those_A": 3.5, "Voronoi_volume_A3": 14.4, "from_the_nearest_Cu_site_A": 0.06, "Bader_charge_e": 1.37}, "emptiest_Cu_site_before_it_was_emptied": {"height_A": 1.15, "neighbours_A": {"Cu": [2.29, 2.42, 2.44, 2.44, 2.44, 2.51, 2.52, 2.52, 2.65, 2.65]}, "next_atom_beyond_those_A": 3.43, "Voronoi_volume_A3": 11.9}, "nearest_atom_to_that_site_now_A": 1.95, "Al_to_that_A": 2.69, "over_the_lowest_form_eV": {"r²SCAN": 0.0}}, {"form": "B", "Al": {"height_A": 0.0, "neighbours_A": {"Cu": [2.56, 2.6, 2.64, 2.65, 2.66, 2.67, 2.82, 2.82, 2.82, 2.82, 2.85, 2.85, 2.89, 2.89]}, "next_atom_beyond_those_A": 3.5, "Voronoi_volume_A3": 14.2, "from_the_nearest_Cu_site_A": 0.02, "Bader_charge_e": 1.43}, "emptiest_Cu_site_before_it_was_emptied": {"height_A": 1.15, "neighbours_A": {"Cu": [2.29, 2.42, 2.44, 2.44, 2.44, 2.51, 2.52, 2.52, 2.65, 2.65]}, "next_atom_beyond_those_A": 3.43, "Voronoi_volume_A3": 11.9}, "nearest_atom_to_that_site_now_A": 1.95, "Al_to_that_A": 4.61, "over_the_lowest_form_eV": {"r²SCAN": 0.01}}, {"form": "C", "Al": {"height_A": 0.62, "neighbours_A": {"Cu": [2.49, 2.57, 2.57, 2.6, 2.62, 2.63, 2.7, 2.7, 2.82]}, "next_atom_beyond_those_A": 3.21, "Voronoi_volume_A3": 15.4, "from_the_nearest_Cu_site_A": 0.53, "Bader_charge_e": 1.31}, "emptiest_Cu_site_before_it_was_emptied": {"height_A": 1.15, "neighbours_A": {"Cu": [2.29, 2.42, 2.44, 2.44, 2.44, 2.51, 2.52, 2.52, 2.65, 2.65]}, "next_atom_beyond_those_A": 3.43, "Voronoi_volume_A3": 11.9}, "nearest_atom_to_that_site_now_A": 1.77, "Al_to_that_A": 1.77, "over_the_lowest_form_eV": {"r²SCAN": 0.07}}, {"form": "D", "Al": {"height_A": 0.02, "neighbours_A": {"Cu": [2.39, 2.41, 2.43, 2.43, 2.44, 2.44, 2.54, 2.54, 2.54]}, "next_atom_beyond_those_A": 3.41, "Voronoi_volume_A3": 12.0, "from_the_nearest_Cu_site_A": 0.13, "Bader_charge_e": 1.58}, "emptiest_Cu_site_before_it_was_emptied": {"height_A": 1.15, "neighbours_A": {"Cu": [2.29, 2.42, 2.44, 2.44, 2.44, 2.51, 2.52, 2.52, 2.65, 2.65]}, "next_atom_beyond_those_A": 3.43, "Voronoi_volume_A3": 11.9}, "nearest_atom_to_that_site_now_A": 1.93, "Al_to_that_A": 2.62, "over_the_lowest_form_eV": {"r²SCAN": 0.22}}, {"form": "E", "Al": {"height_A": 1.27, "neighbours_A": {"Cu": [2.43, 2.48, 2.5, 2.59, 2.6, 2.66, 2.72, 2.72, 2.74, 2.75, 2.81]}, "next_atom_beyond_those_A": 3.29, "Voronoi_volume_A3": 14.0, "from_the_nearest_Cu_site_A": 0.34, "Bader_charge_e": 1.55}, "emptiest_Cu_site_before_it_was_emptied": {"height_A": 0.0, "neighbours_A": {"Cu": [2.41, 2.41, 2.43, 2.43, 2.43, 2.43, 2.51, 2.51, 2.56, 2.56]}, "next_atom_beyond_those_A": 3.46, "Voronoi_volume_A3": 11.4}, "nearest_atom_to_that_site_now_A": 2.13, "Al_to_that_A": 2.13, "over_the_lowest_form_eV": {"r²SCAN": 0.22}}, {"form": "F", "Al": {"height_A": 1.89, "neighbours_A": {"Cu": [2.43, 2.47, 2.48, 2.59, 2.59, 2.6, 2.64, 2.65, 2.69, 2.7, 2.72]}, "next_atom_beyond_those_A": 3.49, "Voronoi_volume_A3": 13.3, "from_the_nearest_Cu_site_A": 0.21, "Bader_charge_e": 1.54}, "emptiest_Cu_site_before_it_was_emptied": {"height_A": 0.0, "neighbours_A": {"Cu": [2.41, 2.41, 2.43, 2.43, 2.43, 2.43, 2.51, 2.51, 2.56, 2.56]}, "next_atom_beyond_those_A": 3.46, "Voronoi_volume_A3": 11.4}, "nearest_atom_to_that_site_now_A": 2.22, "Al_to_that_A": 2.22, "over_the_lowest_form_eV": {"r²SCAN": 0.27}}, {"form": "G", "Al": {"height_A": 0.0, "neighbours_A": {"Cu": [2.41, 2.41, 2.44, 2.44, 2.45, 2.45, 2.55, 2.56, 2.57, 2.58]}, "next_atom_beyond_those_A": 3.46, "Voronoi_volume_A3": 11.7, "from_the_nearest_Cu_site_A": 0.09, "Bader_charge_e": 1.64}, "emptiest_Cu_site_before_it_was_emptied": {"height_A": 0.0, "neighbours_A": {"Cu": [2.41, 2.41, 2.43, 2.43, 2.43, 2.43, 2.51, 2.51, 2.56, 2.56]}, "next_atom_beyond_those_A": 3.46, "Voronoi_volume_A3": 11.4}, "nearest_atom_to_that_site_now_A": 2.28, "Al_to_that_A": 3.6, "over_the_lowest_form_eV": {"r²SCAN": 0.36}}, {"form": "H", "Al": {"height_A": 0.26, "neighbours_A": {"Cu": [2.42, 2.42, 2.49, 2.49, 2.5, 2.6, 2.6, 2.69, 2.8, 2.93]}, "next_atom_beyond_those_A": 3.27, "Voronoi_volume_A3": 13.6, "from_the_nearest_Cu_site_A": 0.5, "Bader_charge_e": 1.48}, "emptiest_Cu_site_before_it_was_emptied": {"height_A": 2.1, "neighbours_A": {"Cu": [2.41, 2.42, 2.51, 2.51, 2.53, 2.53, 2.55, 2.55, 2.55, 2.55, 2.83, 2.83]}, "next_atom_beyond_those_A": 3.56, "Voronoi_volume_A3": 11.8}, "nearest_atom_to_that_site_now_A": 1.99, "Al_to_that_A": 1.99, "over_the_lowest_form_eV": {"r²SCAN": 0.41}}, {"form": "I", "Al": {"height_A": 0.18, "neighbours_A": {"Cu": [2.39, 2.41, 2.49, 2.5, 2.54, 2.57, 2.57, 2.65, 2.78, 2.96]}, "next_atom_beyond_those_A": 3.21, "Voronoi_volume_A3": 13.9, "from_the_nearest_Cu_site_A": 0.4, "Bader_charge_e": 1.55}, "emptiest_Cu_site_before_it_was_emptied": {"height_A": 1.56, "neighbours_A": {"Cu": [2.43, 2.43, 2.52, 2.52, 2.53, 2.53, 2.53, 2.55, 2.55, 2.56, 2.82, 3.13]}, "next_atom_beyond_those_A": 3.55, "Voronoi_volume_A3": 12.2}, "nearest_atom_to_that_site_now_A": 2.04, "Al_to_that_A": 2.04, "over_the_lowest_form_eV": {"r²SCAN": 0.42}}, {"form": "J", "Al": {"height_A": 0.02, "neighbours_A": {"Cu": [2.41, 2.44, 2.44, 2.46, 2.46, 2.47, 2.54, 2.54, 2.57, 2.58]}, "next_atom_beyond_those_A": 3.46, "Voronoi_volume_A3": 11.7, "from_the_nearest_Cu_site_A": 0.07, "Bader_charge_e": 1.63}, "emptiest_Cu_site_before_it_was_emptied": {"height_A": 2.1, "neighbours_A": {"Cu": [2.41, 2.42, 2.51, 2.51, 2.53, 2.53, 2.55, 2.55, 2.55, 2.55, 2.83, 2.83]}, "next_atom_beyond_those_A": 3.56, "Voronoi_volume_A3": 11.8}, "nearest_atom_to_that_site_now_A": 2.07, "Al_to_that_A": 4.32, "over_the_lowest_form_eV": {"r²SCAN": 0.57}}], "lowest_form_over_the_lowest_state_of_Al_here_eV": {"r²SCAN": 0.69, "PBEsol": 0.74, "RPBE": 0.58}, "main_hops": [{"hop": 1, "between_forms": ["E", "I"], "atoms_that_move_A": [["Al", 1.74]], "Al_at_the_top": {"height_A": 0.51, "neighbours_A": {"Cu": [2.4, 2.42, 2.42, 2.56, 2.6, 2.62, 2.63, 2.86, 2.97]}, "next_atom_beyond_those_A": 3.13, "Voronoi_volume_A3": 14.8, "Bader_charge_e": 1.55}, "top_over_its_two_ends_eV": {"r²SCAN": [0.26, 0.06]}, "top_over_the_lowest_form_eV": {"r²SCAN": 0.49}}, {"hop": 2, "between_forms": ["F", "H"], "atoms_that_move_A": [["Al", 1.79]], "Al_at_the_top": {"height_A": 0.98, "neighbours_A": {"Cu": [2.39, 2.39, 2.47, 2.47, 2.5]}, "next_atom_beyond_those_A": 2.89, "Voronoi_volume_A3": 14.7, "Bader_charge_e": 1.53}, "top_over_its_two_ends_eV": {"r²SCAN": [0.31, 0.18]}, "top_over_the_lowest_form_eV": {"r²SCAN": 0.59}}, {"hop": 3, "between_forms": ["D", "I"], "atoms_that_move_A": [["Cu", 2.61]], "Cu_at_the_top": {"height_A": 1.1, "neighbours_A": {"Cu": [2.33, 2.33, 2.43, 2.55, 2.72, 2.72, 2.77], "Al": [2.44]}, "next_atom_beyond_those_A": 3.0, "Voronoi_volume_A3": 14.1, "Bader_charge_e": -0.21}, "top_over_its_two_ends_eV": {"r²SCAN": [0.41, 0.21]}, "top_over_the_lowest_form_eV": {"r²SCAN": 0.63}}, {"hop": 4, "between_forms": ["one that isn't listed", "one that isn't listed"], "atoms_that_move_A": [["Cu", 2.0]], "Cu_at_the_top": {"height_A": 1.77, "neighbours_A": {"Cu": [2.31, 2.4, 2.41, 2.46, 2.51, 2.69, 2.78, 2.79]}, "next_atom_beyond_those_A": 3.14, "Voronoi_volume_A3": 14.3, "Bader_charge_e": 0.04}, "top_over_the_lowest_form_eV": {"r²SCAN": 0.64}}, {"hop": 5, "between_forms": ["one that isn't listed", "one that isn't listed"], "atoms_that_move_A": [["Cu", 2.02]], "Cu_at_the_top": {"height_A": 1.0, "neighbours_A": {"Cu": [2.36, 2.37, 2.46, 2.46], "Al": [2.49]}, "next_atom_beyond_those_A": 2.87, "Voronoi_volume_A3": 14.6, "Bader_charge_e": -0.13}, "top_over_the_lowest_form_eV": {"r²SCAN": 0.73}}, {"hop": 6, "between_forms": ["one that isn't listed", "one that isn't listed"], "atoms_that_move_A": [["Cu", 2.01]], "Cu_at_the_top": {"height_A": 1.8, "neighbours_A": {"Cu": [2.32, 2.4, 2.41, 2.46, 2.5, 2.74, 2.78, 2.8]}, "next_atom_beyond_those_A": 3.11, "Voronoi_volume_A3": 14.3, "Bader_charge_e": 0.04}, "top_over_the_lowest_form_eV": {"r²SCAN": 0.73}}, {"hop": 7, "between_forms": ["C", "one that isn't listed"], "atoms_that_move_A": [["Cu", 2.31], ["Cu", 2.29]], "Cu_at_the_top": {"height_A": 0.96, "neighbours_A": {"Cu": [2.37, 2.37, 2.44, 2.44, 2.46]}, "next_atom_beyond_those_A": 2.91, "Voronoi_volume_A3": 14.5, "Bader_charge_e": 0.05}, "top_over_the_lowest_form_eV": {"r²SCAN": 0.78}}, {"hop": 8, "between_forms": ["J", "G"], "atoms_that_move_A": [["Cu", 2.0]], "Cu_at_the_top": {"height_A": 0.96, "neighbours_A": {"Cu": [2.37, 2.38, 2.44, 2.44, 2.47]}, "next_atom_beyond_those_A": 2.92, "Voronoi_volume_A3": 14.5, "Bader_charge_e": 0.05}, "top_over_its_two_ends_eV": {"r²SCAN": [0.22, 0.43]}, "top_over_the_lowest_form_eV": {"r²SCAN": 0.79}}], "lowest_route_along_[001]": {"hops_in_a_repeat": 12, "repeat_A": {"[001]": 3.58, "[1-30]": 0.0}, "highest_hop": 4, "migration_barrier_eV": {"r²SCAN": 0.64, "PBEsol": 0.66, "RPBE": 0.49}}, "lowest_route_along_[1-30]": {"hops_in_a_repeat": 21, "repeat_A": {"[001]": 0.0, "[1-30]": 5.65}, "highest_hop": 8, "migration_barrier_eV": {"r²SCAN": 0.79, "PBEsol": 0.83, "RPBE": 0.61}}}, {"defect": "Al as an interstitial, or on a site beside an interstitial Cu atom", "searched": {"PET-MAD": {"starts": 139, "forms": 35, "paths": 315}, "r²SCAN": {"forms": 13, "paths": 8, "further_tops_looked_at": 1}}, "forms": [{"form": "A", "Al": {"height_A": 0.0, "neighbours_A": {"Cu": [2.62, 2.62, 2.65, 2.65, 2.65, 2.66, 2.84, 2.86, 2.86, 2.86, 2.9, 2.9, 2.91, 2.91]}, "next_atom_beyond_those_A": 3.52, "Voronoi_volume_A3": 14.6, "from_the_nearest_Cu_site_A": 0.05, "Bader_charge_e": 1.37}, "Cu_atom_farthest_off_a_site": {"height_A": 0.01, "neighbours_A": {"Cu": [2.3, 2.31, 2.31, 2.35, 2.35, 2.35, 2.35, 2.53, 2.53, 2.75, 2.78]}, "next_atom_beyond_those_A": 3.76, "Voronoi_volume_A3": 10.3, "from_the_nearest_Cu_site_A": 1.94}, "Al_to_that_A": 3.76, "host_atoms_well_off_their_sites": 1, "over_the_lowest_form_eV": {"r²SCAN": 0.0}}, {"form": "B", "Al": {"height_A": 0.02, "neighbours_A": {"Cu": [2.32, 2.46, 2.47, 2.61, 2.62, 2.78, 2.79, 2.8, 2.81, 2.94, 2.94, 2.95, 2.96, 2.96, 2.97]}, "next_atom_beyond_those_A": 3.63, "Voronoi_volume_A3": 13.5, "from_the_nearest_Cu_site_A": 0.32, "Bader_charge_e": 1.67}, "Cu_atom_farthest_off_a_site": {"height_A": 0.01, "neighbours_A": {"Cu": [2.3, 2.3, 2.35, 2.35, 2.35, 2.35, 2.5, 2.51, 2.78, 2.8], "Al": [2.32]}, "next_atom_beyond_those_A": 3.7, "Voronoi_volume_A3": 10.3, "from_the_nearest_Cu_site_A": 2.0}, "Al_to_that_A": 2.32, "host_atoms_well_off_their_sites": 1, "over_the_lowest_form_eV": {"r²SCAN": 0.04}}, {"form": "C", "Al": {"height_A": 1.14, "neighbours_A": {"Cu": [2.37, 2.38, 2.38, 2.44, 2.46, 2.52, 2.53, 2.57, 2.6, 2.87, 2.94]}, "next_atom_beyond_those_A": 3.27, "Voronoi_volume_A3": 12.1, "from_the_nearest_Cu_site_A": 0.23, "Bader_charge_e": 1.77}, "Cu_atom_farthest_off_a_site": {"height_A": 0.02, "neighbours_A": {"Cu": [2.3, 2.31, 2.32, 2.34, 2.35, 2.35, 2.51, 2.53, 2.77, 2.8], "Al": [2.38]}, "next_atom_beyond_those_A": 3.73, "Voronoi_volume_A3": 10.3, "from_the_nearest_Cu_site_A": 1.97}, "Al_to_that_A": 2.38, "host_atoms_well_off_their_sites": 1, "over_the_lowest_form_eV": {"r²SCAN": 0.23}}, {"form": "D", "Al": {"height_A": 0.0, "neighbours_A": {"Cu": [2.33, 2.34, 2.34, 2.36, 2.37, 2.37, 2.37, 2.53, 2.53, 2.76, 2.77]}, "next_atom_beyond_those_A": 3.75, "Voronoi_volume_A3": 10.5, "from_the_nearest_Cu_site_A": 1.95, "Bader_charge_e": 1.87}, "over_the_lowest_form_eV": {"r²SCAN": 0.39}}, {"form": "E", "Al": {"height_A": 1.5, "neighbours_A": {"Cu": [2.5, 2.56, 2.57, 2.63, 2.63, 2.64, 2.68, 2.71, 2.74, 2.87, 2.89, 3.14]}, "next_atom_beyond_those_A": 3.18, "Voronoi_volume_A3": 14.1, "from_the_nearest_Cu_site_A": 0.95, "Bader_charge_e": 1.48}, "Cu_atom_farthest_off_a_site": {"height_A": 0.42, "neighbours_A": {"Cu": [2.34, 2.36, 2.38, 2.38, 2.45, 2.47, 2.48, 2.49, 2.6, 2.66]}, "next_atom_beyond_those_A": 3.33, "Voronoi_volume_A3": 11.5, "from_the_nearest_Cu_site_A": 1.86}, "Al_to_that_A": 4.5, "host_atoms_well_off_their_sites": 4, "over_the_lowest_form_eV": {"r²SCAN": 0.45}}], "lowest_form_over_the_lowest_state_of_Al_here_eV": {"r²SCAN": 0.33, "PBEsol": 0.32, "RPBE": 0.3}, "main_hops": [{"hop": 1, "between_forms": ["D", "C"], "atoms_that_move_A": [["Cu", 2.03], ["Al", 1.98]], "Al_at_the_top": {"height_A": 0.44, "neighbours_A": {"Cu": [2.32, 2.35, 2.36, 2.43, 2.44, 2.51, 2.52, 2.56, 2.61, 2.83, 2.95]}, "next_atom_beyond_those_A": 3.3, "Voronoi_volume_A3": 11.7, "Bader_charge_e": 1.78}, "top_over_its_two_ends_eV": {"r²SCAN": [0.16, 0.32]}, "top_over_the_lowest_form_eV": {"r²SCAN": 0.55}}, {"hop": 2, "between_forms": ["C", "C"], "atoms_that_move_A": [["Cu", 2.07], ["Cu", 2.07]], "Cu_at_the_top": {"height_A": 0.56, "neighbours_A": {"Cu": [2.31, 2.36, 2.38, 2.45, 2.51, 2.52, 2.65, 2.76, 2.8], "Al": [2.32]}, "next_atom_beyond_those_A": 3.02, "Voronoi_volume_A3": 11.8, "Bader_charge_e": -0.33}, "top_over_its_two_ends_eV": {"r²SCAN": [0.36, 0.36]}, "top_over_the_lowest_form_eV": {"r²SCAN": 0.59}}, {"hop": 3, "between_forms": ["one that isn't listed", "one that isn't listed"], "atoms_that_move_A": [["Al", 1.35], ["Cu", 1.32], ["Cu", 1.23], ["Cu", 0.91]], "Al_at_the_top": {"height_A": 1.9, "neighbours_A": {"Cu": [2.35, 2.37, 2.37, 2.43, 2.48, 2.5, 2.59, 2.62, 2.65, 2.92]}, "next_atom_beyond_those_A": 3.27, "Voronoi_volume_A3": 12.1, "Bader_charge_e": 1.72}, "top_over_the_lowest_form_eV": {"r²SCAN": 0.76}}, {"hop": 4, "between_forms": ["one that isn't listed", "one that isn't listed"], "atoms_that_move_A": [["Cu", 1.42], ["Al", 1.28], ["Cu", 1.25], ["Cu", 0.9]], "Al_at_the_top": {"height_A": 1.61, "neighbours_A": {"Cu": [2.4, 2.4, 2.4, 2.43, 2.45, 2.45, 2.47, 2.61, 2.71, 2.86]}, "next_atom_beyond_those_A": 3.03, "Voronoi_volume_A3": 12.1, "Bader_charge_e": 1.73}, "top_over_the_lowest_form_eV": {"r²SCAN": 0.81}}, {"hop": 5, "between_forms": ["E", "C"], "atoms_that_move_A": [["Cu", 2.03], ["Cu", 1.85], ["Cu", 1.81], ["Al", 1.47], ["Cu", 1.09]], "Al_at_the_top": {"height_A": 1.21, "neighbours_A": {"Cu": [2.35, 2.43, 2.44, 2.54, 2.56, 2.6, 2.69, 2.74, 2.89, 2.98]}, "next_atom_beyond_those_A": 3.01, "Voronoi_volume_A3": 13.6, "Bader_charge_e": 1.63}, "top_over_its_two_ends_eV": {"r²SCAN": [0.39, 0.62]}, "top_over_the_lowest_form_eV": {"r²SCAN": 0.84}}], "lowest_route_along_[001]": {"hops_in_a_repeat": 3, "repeat_A": {"[001]": 3.58, "[1-30]": 0.0}, "highest_hop": 2, "migration_barrier_eV": {"r²SCAN": 0.59, "PBEsol": 0.62, "RPBE": 0.41}}, "lowest_route_along_[1-30]": {"highest_hop": 5, "migration_barrier_eV": {"r²SCAN": 0.84, "PBEsol": 0.85, "RPBE": 0.67}}}], "result": {"in the perfect crystal": {"carried_in_r²SCAN_by": "Al in place of Cu, with one Cu vacancy", "activation_energy_eV": {"r²SCAN": 1.88, "PBEsol": 1.98, "RPBE": 1.63}}, "along [001]": {"carried_in_r²SCAN_by": "Al as an interstitial, or on a site beside an interstitial Cu atom", "activation_energy_eV": {"r²SCAN": 0.92, "PBEsol": 0.94, "RPBE": 0.7}}, "along [1-30]": {"carried_in_r²SCAN_by": "Al as an interstitial, or on a site beside an interstitial Cu atom", "activation_energy_eV": {"r²SCAN": 1.17, "PBEsol": 1.17, "RPBE": 0.96}}, "segregation_energy_eV_negative_if_bound": {"r²SCAN": -0.19, "PBEsol": -0.25, "RPBE": -0.1}, "easiest_top_over_the_lowest_state_in_the_perfect_crystal_eV": {"r²SCAN": 0.72, "PBEsol": 0.69, "RPBE": 0.61}, "easiest_direction_less_the_perfect_crystal_eV": {"r²SCAN": -0.97, "PBEsol": -1.04, "RPBE": -0.93}, "agreement": "The methods agree on the sign. In r²SCAN, PBEsol and RPBE the activation energy is lower along the boundary. They span 0.11 eV, or 11% of the largest.", "with_the_segregation_energy_counted": {"about": "That difference plus the segregation energy is the change in the activation energy of the flux of Al, while it's dilute and in equilibrium with the perfect crystal. A strongly bound one soon fills its sites, and then gains less.", "easiest_direction_less_the_perfect_crystal_eV": {"r²SCAN": -1.16, "PBEsol": -1.29, "RPBE": -1.03}, "agreement": "The methods agree on the sign. In r²SCAN, PBEsol and RPBE that flux has a lower activation energy along the boundary. They span 0.26 eV, or 20% of the largest."}, "log10_rates": {"about": "The common logarithm of (kT/h) exp(−E/kT), per second, with that activation energy as E. The prefactor is assumed, and entropies and correlation are left out, so it may be off by a few powers of ten.", "at_100_C": {"easiest direction": {"r²SCAN": 0.5, "PBEsol": 0.2, "RPBE": 3.4, "spread": 3.2}, "perfect crystal": {"r²SCAN": -12.5, "PBEsol": -13.9, "RPBE": -9.1, "spread": 4.8}}, "at_400_C": {"easiest direction": {"r²SCAN": 6.3, "PBEsol": 6.1, "RPBE": 7.9, "spread": 1.8}, "perfect crystal": {"r²SCAN": -0.9, "PBEsol": -1.7, "RPBE": 0.9, "spread": 2.6}}}}, "structures": {"of": "Al as an interstitial, or on a site beside an interstitial Cu atom, at the boundary, relaxed in r²SCAN", "cell_A": [[7.1513, 5.6536, 0.0], [-7.1513, 5.6536, 0.0], [0.0, 0.0, 23.2678]], "boundary_at_z_A": 11.63, "symbols": "Cu Cu Cu Cu Cu Cu Cu Cu Cu Cu Cu Cu Cu Cu Cu Cu Cu Cu Cu Cu Cu Cu Cu Cu Cu Cu Cu Cu Cu Cu Cu Cu Cu Cu Cu Cu Cu Cu Cu Cu Cu Cu Cu Cu Cu Cu Cu Cu Cu Cu Cu Cu Cu Cu Cu Cu Cu Cu Cu Cu Cu Cu Cu Cu Cu Cu Cu Cu Cu Cu Cu Cu Cu Cu Cu Cu Cu Cu Cu Cu Cu Cu Cu Cu Cu Cu Cu Cu Cu Cu Cu Cu Cu Cu Cu Cu Cu Cu Cu Cu Cu Cu Cu Cu Cu Cu Cu Cu Cu Cu Cu Cu Cu Cu Cu Cu Cu Cu Cu Cu Cu Cu Cu Cu Cu Cu Cu Cu Cu Cu Cu Cu Cu Cu Cu Cu Cu Cu Cu Cu Cu Cu Cu Cu Cu Cu Cu Cu Cu Cu Cu Cu Cu Cu Cu Cu Cu Cu Cu Cu Al", "lowest_form_A": [[-0.89, 10.37, 0.0], [-2.68, 6.55, 0.0], [-2.68, 8.78, 1.15], [-0.89, 7.06, 1.56], [-0.89, 7.06, 21.7], [-2.68, 8.78, 22.12], [2.68, 4.71, 0.0], [0.89, 0.9, 0.0], [0.89, 3.13, 1.15], [2.68, 1.4, 1.56], [2.68, 1.4, 21.7], [0.89, 3.13, 22.12], [2.68, 10.37, 0.0], [0.89, 6.55, 0.0], [0.89, 8.78, 1.15], [2.68, 7.06, 1.56], [2.68, 7.06, 21.7], [0.89, 8.78, 22.12], [6.26, 10.37, 0.0], [4.47, 6.55, 0.0], [4.47, 8.78, 1.15], [6.26, 7.06, 1.56], [6.26, 7.06, 21.7], [4.47, 8.78, 22.12], [-2.68, 11.01, 2.09], [-0.89, 9.35, 2.7], [-2.68, 7.6, 3.28], [-0.89, 5.93, 3.82], [-2.68, 9.89, 4.37], [-0.88, 8.19, 4.96], [-2.67, 6.49, 5.52], [-0.9, 10.45, 6.06], [-2.68, 8.76, 6.62], [-0.86, 7.05, 7.24], [-2.69, 11.0, 7.76], [-0.9, 9.34, 8.31], [-2.7, 7.59, 8.82], [-0.89, 5.9, 9.52], [-2.68, 9.91, 10.01], [-1.08, 8.11, 10.45], [-2.74, 6.5, 11.63], [-0.86, 10.35, 11.63], [-1.1, 8.12, 12.81], [-2.68, 9.92, 13.26], [-0.89, 5.91, 13.74], [-2.7, 7.6, 14.46], [-0.9, 9.34, 14.96], [-2.69, 11.01, 15.51], [-0.86, 7.05, 16.03], [-2.68, 8.76, 16.65], [-0.9, 10.45, 17.21], [-2.67, 6.49, 17.74], [-0.88, 8.19, 18.3], [-2.68, 9.89, 18.9], [-0.89, 5.93, 19.45], [-2.68, 7.61, 19.98], [-0.89, 9.35, 20.57], [-2.68, 11.01, 21.18], [0.89, 5.36, 2.09], [2.68, 3.7, 2.69], [0.89, 1.95, 3.27], [2.69, 0.28, 3.81], [0.9, 4.23, 4.37], [2.68, 2.54, 4.95], [0.9, 0.84, 5.48], [2.67, 4.8, 6.08], [0.9, 3.1, 6.64], [2.67, 1.4, 7.19], [0.9, 5.36, 7.81], [2.67, 3.67, 8.32], [0.9, 1.92, 8.93], [2.73, 0.29, 9.49], [0.9, 4.17, 10.08], [2.75, 2.49, 10.47], [0.9, 6.23, 11.6], [2.76, 4.68, 11.63], [2.75, 2.5, 12.8], [0.9, 4.19, 13.18], [2.73, 0.3, 13.78], [0.9, 1.92, 14.34], [2.67, 3.68, 14.95], [0.9, 5.37, 15.45], [2.67, 1.4, 16.08], [0.9, 3.1, 16.62], [2.67, 4.8, 17.19], [0.9, 0.85, 17.78], [2.68, 2.54, 18.32], [0.9, 4.24, 18.89], [2.69, 0.28, 19.45], [0.9, 1.96, 20.0], [2.68, 3.7, 20.58], [0.9, 5.36, 21.18], [0.89, 11.01, 2.1], [2.68, 9.35, 2.7], [0.89, 7.6, 3.28], [2.68, 5.93, 3.82], [0.9, 9.89, 4.38], [2.68, 8.18, 4.96], [0.9, 6.48, 5.52], [2.69, 10.45, 6.06], [0.9, 8.74, 6.66], [2.66, 7.05, 7.24], [0.9, 11.04, 7.7], [2.7, 9.34, 8.3], [0.9, 7.62, 9.02], [2.69, 5.9, 9.52], [0.9, 10.03, 9.89], [2.88, 8.11, 10.45], [0.9, 8.54, 11.65], [2.66, 10.35, 11.63], [2.89, 8.12, 12.81], [0.9, 10.06, 13.38], [2.68, 5.91, 13.74], [0.9, 7.63, 14.24], [2.69, 9.34, 14.96], [0.9, 11.04, 15.56], [2.66, 7.06, 16.03], [0.9, 8.75, 16.61], [2.69, 10.45, 17.21], [0.9, 6.49, 17.74], [2.68, 8.19, 18.3], [0.9, 9.89, 18.89], [2.68, 5.93, 19.45], [0.9, 7.61, 19.98], [2.68, 9.35, 20.57], [0.9, 11.01, 21.17], [4.47, 11.01, 2.09], [6.26, 9.35, 2.69], [4.47, 7.61, 3.28], [6.25, 5.93, 3.81], [4.47, 9.89, 4.37], [6.26, 8.19, 4.95], [4.46, 6.49, 5.52], [6.27, 10.45, 6.08], [4.47, 8.75, 6.62], [6.28, 7.05, 7.19], [4.49, 11.0, 7.76], [6.28, 9.32, 8.32], [4.5, 7.59, 8.82], [6.22, 5.94, 9.49], [4.47, 9.91, 10.01], [6.2, 8.15, 10.47], [4.53, 6.5, 11.63], [6.19, 10.33, 11.63], [6.2, 8.15, 12.79], [4.47, 9.91, 13.25], [6.21, 5.95, 13.78], [4.5, 7.6, 14.45], [6.28, 9.33, 14.95], [4.49, 11.01, 15.51], [6.28, 7.05, 16.08], [4.48, 8.76, 16.65], [6.27, 10.46, 17.19], [4.46, 6.49, 17.74], [6.26, 8.19, 18.32], [4.47, 9.89, 18.9], [6.25, 5.93, 19.45], [4.47, 7.61, 19.98], [6.26, 9.35, 20.58], [4.47, 11.01, 21.18], [0.9, 0.99, 11.63]], "top_of_the_easiest_route_A": [[-0.89, 10.37, 0.0], [-2.68, 6.55, 0.0], [-2.68, 8.78, 1.15], [-0.89, 7.06, 1.56], [-0.89, 7.06, 21.7], [-2.68, 8.78, 22.12], [2.68, 4.71, 0.0], [0.89, 0.9, 0.0], [0.89, 3.13, 1.15], [2.68, 1.4, 1.56], [2.68, 1.4, 21.7], [0.89, 3.13, 22.12], [2.68, 10.37, 0.0], [0.89, 6.55, 0.0], [0.89, 8.78, 1.15], [2.68, 7.06, 1.56], [2.68, 7.06, 21.7], [0.89, 8.78, 22.12], [6.26, 10.37, 0.0], [4.47, 6.55, 0.0], [4.47, 8.78, 1.15], [6.26, 7.06, 1.56], [6.26, 7.06, 21.7], [4.47, 8.78, 22.12], [-2.68, 11.0, 2.08], [-0.89, 9.32, 2.69], [-2.68, 7.57, 3.27], [-0.89, 5.88, 3.82], [-2.68, 9.84, 4.35], [-0.89, 8.13, 4.94], [-2.68, 6.41, 5.51], [-0.89, 10.38, 6.03], [-2.68, 8.67, 6.6], [-0.89, 6.95, 7.19], [-2.67, 10.92, 7.75], [-0.89, 9.25, 8.24], [-2.72, 7.45, 8.81], [-0.89, 5.71, 9.39], [-2.61, 9.78, 10.01], [-2.73, 6.25, 11.28], [-0.89, 10.46, 11.71], [-2.16, 8.35, 12.19], [-2.75, 10.25, 13.37], [-0.89, 6.27, 13.48], [-2.69, 7.79, 14.44], [-0.89, 9.44, 14.85], [-2.69, 11.14, 15.56], [-0.89, 7.17, 16.03], [-2.68, 8.86, 16.64], [-0.89, 10.53, 17.19], [-2.67, 6.56, 17.73], [-0.89, 8.26, 18.31], [-2.68, 9.95, 18.89], [-0.89, 5.97, 19.44], [-2.68, 7.64, 19.98], [-0.89, 9.38, 20.58], [-2.68, 11.02, 21.17], [0.89, 5.34, 2.09], [2.68, 3.67, 2.69], [0.89, 1.92, 3.27], [2.68, 0.23, 3.81], [0.89, 4.18, 4.37], [2.68, 2.47, 4.93], [0.89, 0.76, 5.5], [2.69, 4.71, 6.05], [0.9, 3.0, 6.63], [2.67, 1.29, 7.17], [0.92, 5.22, 7.75], [2.71, 3.56, 8.31], [0.93, 1.83, 8.92], [2.65, 0.15, 9.46], [0.96, 4.05, 10.04], [2.78, 2.39, 10.51], [0.91, 0.98, 11.63], [2.79, 4.68, 11.6], [2.63, 2.62, 12.83], [0.86, 4.34, 13.17], [2.83, 0.42, 13.7], [0.9, 2.02, 14.36], [2.64, 3.82, 14.96], [0.83, 5.48, 15.43], [2.69, 1.5, 16.05], [0.88, 3.19, 16.62], [2.66, 4.89, 17.2], [0.9, 0.92, 17.77], [2.68, 2.6, 18.31], [0.89, 4.29, 18.89], [2.69, 0.32, 19.45], [0.9, 1.99, 19.99], [2.68, 3.72, 20.57], [0.89, 5.37, 21.17], [0.9, 11.0, 2.08], [2.69, 9.32, 2.69], [0.89, 7.57, 3.27], [2.68, 5.88, 3.81], [0.9, 9.84, 4.35], [2.69, 8.12, 4.93], [0.9, 6.41, 5.51], [2.68, 10.36, 6.05], [0.9, 8.67, 6.6], [2.7, 6.95, 7.17], [0.89, 10.92, 7.75], [2.66, 9.21, 8.31], [0.94, 7.46, 8.81], [2.72, 5.81, 9.46], [0.83, 9.79, 10.02], [2.59, 8.04, 10.51], [0.96, 6.25, 11.28], [2.58, 10.34, 11.61], [2.73, 8.28, 12.83], [0.97, 10.25, 13.36], [2.54, 6.08, 13.7], [0.91, 7.78, 14.45], [2.74, 9.48, 14.96], [0.92, 11.14, 15.56], [2.68, 7.15, 16.05], [0.9, 8.86, 16.64], [2.71, 10.54, 17.2], [0.88, 6.56, 17.73], [2.68, 8.26, 18.31], [0.9, 9.95, 18.89], [2.67, 5.97, 19.45], [0.89, 7.64, 19.98], [2.68, 9.38, 20.58], [0.9, 11.02, 21.17], [4.47, 11.0, 2.09], [6.26, 9.32, 2.7], [4.47, 7.57, 3.27], [6.26, 5.89, 3.79], [4.47, 9.83, 4.37], [6.26, 8.12, 4.95], [4.48, 6.41, 5.49], [6.26, 10.36, 6.08], [4.47, 8.65, 6.63], [6.26, 6.95, 7.21], [4.45, 10.87, 7.75], [6.26, 9.17, 8.3], [4.44, 7.48, 8.92], [6.26, 5.85, 9.49], [4.42, 9.71, 10.04], [6.26, 8.05, 10.46], [4.45, 6.63, 11.62], [6.26, 10.3, 11.56], [6.26, 8.2, 12.78], [4.51, 9.99, 13.17], [6.26, 6.07, 13.82], [4.47, 7.68, 14.36], [6.26, 9.44, 14.89], [4.54, 11.14, 15.43], [6.26, 7.16, 16.07], [4.49, 8.84, 16.62], [6.26, 10.53, 17.18], [4.47, 6.57, 17.77], [6.26, 8.26, 18.32], [4.48, 9.94, 18.89], [6.26, 5.97, 19.45], [4.47, 7.64, 19.99], [6.26, 9.38, 20.58], [4.47, 11.02, 21.17], [0.36, 8.34, 12.21], [-0.89, 7.93, 10.29]]}, "notes_on_the_results": {"doubts": ["For Al as an interstitial, or on a site beside an interstitial Cu atom, at the boundary: its highest hop along [1-30] moves 5 atoms at once, by 8.2 Å in all, in a cell only 9.1 Å wide, so its barrier may depend on that width."]}, "run_times": ["search for forms and paths on the learned potential PET-MAD, 19 runs (107 to 161 atoms): 3 to 5,005 s each on 8 vCPUs (AMD EPYC, Intel Xeon).", "search for forms and paths on the learned potential PET-MAD, 2 runs (159 to 161 atoms): 1,583 to 3,134 s each on 16 vCPUs (AMD EPYC, Intel Xeon).", "r²SCAN relaxations of forms, paths and saddles in the DFT code, 64 runs (107 to 160 atoms): 97 to 1,784 s each on 8 vCPUs (AMD EPYC, Intel Xeon).", "r²SCAN single point, with a search for lower electronic states, in the DFT code, 30 runs (107 to 161 atoms): 43 to 73 s each on one H100.", "PBEsol stresses of the perfect crystal, for its lattice, in the DFT code (1 atoms): 4 s on 16 vCPUs (AMD EPYC).", "PBEsol single point, with a search for lower electronic states, in the DFT code, 13 runs (159 to 161 atoms): 25 to 39 s each on one H100.", "RPBE stresses of the perfect crystal, for its lattice, in the DFT code (1 atoms): 5 s on 16 vCPUs (AMD EPYC).", "RPBE single point, with a search for lower electronic states, in the DFT code, 13 runs (159 to 161 atoms): 26 to 39 s each on one H100.", "r²SCAN relaxations of forms, paths and saddles in the DFT code, 21 runs (161 atoms): 89 to 1,372 s each on 16 vCPUs (AMD EPYC, Intel Xeon).", "r²SCAN single point, with a search for lower electronic states, in the DFT code, 2 runs (108 to 160 atoms): 371 to 796 s each on 16 vCPUs (AMD EPYC).", "PBEsol single point, with a search for lower electronic states, in the DFT code (160 atoms): 453 s on 16 vCPUs (AMD EPYC).", "RPBE single point, with a search for lower electronic states, in the DFT code (160 atoms): 482 s on 16 vCPUs (AMD EPYC).", "r²SCAN single point, with a search for lower electronic states, in the DFT code, 4 runs (107 to 108 atoms): 30 to 36 s each on one H200.", "PBEsol single point, with a search for lower electronic states, in the DFT code, 5 runs (107 to 108 atoms): 311 to 351 s each on 8 vCPUs (AMD EPYC).", "RPBE single point, with a search for lower electronic states, in the DFT code, 5 runs (107 to 108 atoms): 339 to 349 s each on 8 vCPUs (AMD EPYC)."]}